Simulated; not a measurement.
{"series": "Clusters of 4 atoms on α-cristobalite SiO₂(101) with 4.9 Cl per nm²", "what_changes": "the metal", "about": "These values are gathered from the members' own records, and the series may have further members that aren't given here. A pair of members is compared in the methods that have both. The methods disagree on it if two put it in opposite orders, each by more than any stated margin, and it's otherwise too close to tell if one is within that margin. Signs are counted likewise. A percentage is null where the mean size is within the margin. Agreement between methods doesn't show that they're right.", "quantities": [{"quantity": "binding per atom, against lone adatoms, in eV", "methods_and_checks": ["Slab DFT in our DFT code, on the lowest flat and heaped clusters that a search with learned potentials and DFT found. Each semilocal method relaxed those, and any hybrid's or VASP's values are single points. A positive binding is a gain. One that breaks or much stretches a bond of the slab counts as reacted, and is used only where no other was found, or where most clusters react. A cluster is heaped if an atom sits on top of others, or stands over 1.2 Å above one and clearly further from the slab, so an upright one counts. Any other is called flat, and can be tilted, puckered or even three-dimensional. Either may be a saddle. This method missed our own marks against measurements. In r²SCAN+rVV10, dimers' binding on metals had a median error of 47% (0.09 eV; always guessing the measured median gives 34%), too strong in 6 of 14, with the right sign in 10 of 11 changes over 0.1 eV. Lone atoms' binding, nearly all on metals, had a median error of 26% (0.53 eV; always guessing the measured median gives 15%), too strong in 21 of 26, with the right sign in 48 of 62 changes over 0.1 eV. Whether the flat cluster of six is the lower gave the observed wetting in 50 of 59 pairs, and wrongly said 'wets' in 9 and 'does not wet' in 0, while guessing that metals alone are wetted gets 50. No nitride, silica or passivated face was among these. The search can miss a form's lowest cluster, and the slab, its mesh or a sheet's cell can be too small. A search of twice the effort from another seed, on 25 random pairs whose surface mostly stays intact, ended over 0.1 eV lower for 8 of 129 structures and as much higher for 1 (by at most 1.2 eV, or 11% of that one's binding against free atoms). It found 6 forms that the first hadn't, and missed 3. With a denser mesh (and a metal one layer thicker) or a wider sheet, the binding per atom of 12 clusters of four against free atoms moved by at most 0.09 eV (2%). Heaped less flat moved by at most 0.11 eV (10% of its mean size), but for one case whose new search missed the lowest heap, by 2.0 eV."], "members": [{"member": "Co", "note": "In r²SCAN+rVV10 the lone adatom has sunk into the surface, while 2 of the 4 atoms of the cluster that the energies use lie over 1.5 Å higher. So its bindings against lone adatoms include the cost of bringing those up, and don't say how atoms bind when they meet on top of the surface. A reacted structure lies 3.7 eV lower in r²SCAN+rVV10. Its own record lists doubts.", "r²SCAN+rVV10": 1.31, "rev-vdW-DF2": 1.37, "HSE06+D3(BJ)": 1.23}, {"member": "Cu", "note": "Its flat form's atoms differ in height by 1.0 Å, so that form isn't a level layer. A reacted structure lies 2.0 eV lower in r²SCAN+rVV10. Its own record lists doubts.", "r²SCAN+rVV10": 1.75, "PBEsol": 1.89, "rev-vdW-DF2": 1.59, "HSE06+D3(BJ)": 1.37}, {"member": "Ir", "note": "A reacted structure lies 4.2 eV lower in r²SCAN+rVV10. Its own record lists doubts.", "r²SCAN+rVV10": 2.13, "PBEsol": 2.17, "rev-vdW-DF2": 2.28, "HSE06+D3(BJ)": 1.7}, {"member": "Mo", "note": "A reacted structure lies 2.2 eV lower in r²SCAN+rVV10. Its own record lists doubts.", "r²SCAN+rVV10": 2.14, "PBEsol": 3.48, "rev-vdW-DF2": 3.12, "HSE06+D3(BJ)": 1.82}, {"member": "Rh", "note": "A reacted structure lies 2.7 eV lower in r²SCAN+rVV10. Its own record lists doubts.", "r²SCAN+rVV10": 1.38, "PBEsol": 1.38, "rev-vdW-DF2": 1.56, "HSE06+D3(BJ)": 1.04}, {"member": "Ru", "note": "Its flat form's atoms differ in height by 0.9 Å, so that form isn't a level layer. Its heaped form reaches 1.2 Å deeper than the flat one, into the surface or a hollow of it, and so isn't a mound on top. A reacted structure lies 2.0 eV lower in r²SCAN+rVV10. Its own record lists doubts.", "r²SCAN+rVV10": 2.1, "PBEsol": 2.37, "rev-vdW-DF2": 2.35, "HSE06+D3(BJ)": 1.69}, {"member": "W", "note": "A reacted structure lies 3.2 eV lower in r²SCAN+rVV10. Its own record lists doubts.", "r²SCAN+rVV10": 3.5, "PBEsol": 4.61, "rev-vdW-DF2": 4.26, "HSE06+D3(BJ)": 3.19}], "agreement": {"margin": 0.04, "all methods": {"on_each_member's_sign": {"agree": 7, "disagree": 0}, "on_each_pair's_order": {"agree": 16, "disagree": 1, "too_close_to_tell": 4}}, "rev-vdW-DF2 against r²SCAN+rVV10": {"on_each_member's_sign": {"agree": 7, "disagree": 0}, "on_each_pair's_order": {"agree": 17, "disagree": 0, "too_close_to_tell": 4}, "mean_difference": 0.317, "mean_absolute_difference_as_percent_of_the_mean_size": 17.7, "mean_absolute_difference_in_changes_between_members_as_percent_of_their_mean_size": 58.1}, "HSE06+D3(BJ) against r²SCAN+rVV10": {"on_each_member's_sign": {"agree": 7, "disagree": 0}, "on_each_pair's_order": {"agree": 17, "disagree": 1, "too_close_to_tell": 3}, "mean_difference": -0.324, "mean_absolute_difference_as_percent_of_the_mean_size": 15.9, "mean_absolute_difference_in_changes_between_members_as_percent_of_their_mean_size": 15.5}, "PBEsol against r²SCAN+rVV10": {"on_each_member's_sign": {"agree": 6, "disagree": 0}, "on_each_pair's_order": {"agree": 12, "disagree": 0, "too_close_to_tell": 3}, "mean_difference": 0.483, "mean_absolute_difference_as_percent_of_the_mean_size": 22.3, "mean_absolute_difference_in_changes_between_members_as_percent_of_their_mean_size": 85.1}}}, {"quantity": "energy per atom over the bulk metal, in eV", "methods_and_checks": ["Slab DFT in our DFT code, on the lowest flat and heaped clusters that a search with learned potentials and DFT found. Each semilocal method relaxed those, and any hybrid's or VASP's values are single points. A positive binding is a gain. One that breaks or much stretches a bond of the slab counts as reacted, and is used only where no other was found, or where most clusters react. A cluster is heaped if an atom sits on top of others, or stands over 1.2 Å above one and clearly further from the slab, so an upright one counts. Any other is called flat, and can be tilted, puckered or even three-dimensional. Either may be a saddle. This method missed our own marks against measurements. In r²SCAN+rVV10, dimers' binding on metals had a median error of 47% (0.09 eV; always guessing the measured median gives 34%), too strong in 6 of 14, with the right sign in 10 of 11 changes over 0.1 eV. Lone atoms' binding, nearly all on metals, had a median error of 26% (0.53 eV; always guessing the measured median gives 15%), too strong in 21 of 26, with the right sign in 48 of 62 changes over 0.1 eV. Whether the flat cluster of six is the lower gave the observed wetting in 50 of 59 pairs, and wrongly said 'wets' in 9 and 'does not wet' in 0, while guessing that metals alone are wetted gets 50. No nitride, silica or passivated face was among these. The search can miss a form's lowest cluster, and the slab, its mesh or a sheet's cell can be too small. A search of twice the effort from another seed, on 25 random pairs whose surface mostly stays intact, ended over 0.1 eV lower for 8 of 129 structures and as much higher for 1 (by at most 1.2 eV, or 11% of that one's binding against free atoms). It found 6 forms that the first hadn't, and missed 3. With a denser mesh (and a metal one layer thicker) or a wider sheet, the binding per atom of 12 clusters of four against free atoms moved by at most 0.09 eV (2%). Heaped less flat moved by at most 0.11 eV (10% of its mean size), but for one case whose new search missed the lowest heap, by 2.0 eV."], "members": [{"member": "Co", "note": "A reacted structure lies 3.7 eV lower in r²SCAN+rVV10. Its own record lists doubts.", "r²SCAN+rVV10": 2.82, "PBEsol": 2.93, "rev-vdW-DF2": 2.77}, {"member": "Cu", "note": "Its flat form's atoms differ in height by 1.0 Å, so that form isn't a level layer. A reacted structure lies 2.0 eV lower in r²SCAN+rVV10. Its own record lists doubts.", "r²SCAN+rVV10": 2.09, "PBEsol": 2.02, "rev-vdW-DF2": 1.82}, {"member": "Ir", "note": "A reacted structure lies 4.2 eV lower in r²SCAN+rVV10. Its own record lists doubts.", "r²SCAN+rVV10": 3.85, "PBEsol": 3.91, "rev-vdW-DF2": 3.66}, {"member": "Mo", "note": "A reacted structure lies 2.2 eV lower in r²SCAN+rVV10. Its own record lists doubts.", "r²SCAN+rVV10": 3.61, "PBEsol": 3.54, "rev-vdW-DF2": 3.4}, {"member": "Rh", "note": "A reacted structure lies 2.7 eV lower in r²SCAN+rVV10. Its own record lists doubts.", "r²SCAN+rVV10": 2.96, "PBEsol": 3.04, "rev-vdW-DF2": 2.89}, {"member": "Ru", "note": "Its flat form's atoms differ in height by 0.9 Å, so that form isn't a level layer. Its heaped form reaches 1.2 Å deeper than the flat one, into the surface or a hollow of it, and so isn't a mound on top. A reacted structure lies 2.0 eV lower in r²SCAN+rVV10. Its own record lists doubts.", "r²SCAN+rVV10": 3.66, "PBEsol": 3.86, "rev-vdW-DF2": 3.7}, {"member": "W", "note": "A reacted structure lies 3.2 eV lower in r²SCAN+rVV10. Its own record lists doubts.", "r²SCAN+rVV10": 4.52, "PBEsol": 4.34, "rev-vdW-DF2": 4.16}], "agreement": {"margin": 0.04, "all methods": {"on_each_member's_sign": {"agree": 7, "disagree": 0}, "on_each_pair's_order": {"agree": 20, "disagree": 0, "too_close_to_tell": 1}}, "PBEsol against r²SCAN+rVV10": {"on_each_member's_sign": {"agree": 7, "disagree": 0}, "on_each_pair's_order": {"agree": 21, "disagree": 0}, "mean_difference": 0.0186, "mean_absolute_difference_as_percent_of_the_mean_size": 3.3, "mean_absolute_difference_in_changes_between_members_as_percent_of_their_mean_size": 16.4}, "rev-vdW-DF2 against r²SCAN+rVV10": {"on_each_member's_sign": {"agree": 7, "disagree": 0}, "on_each_pair's_order": {"agree": 20, "disagree": 0, "too_close_to_tell": 1}, "mean_difference": -0.159, "mean_absolute_difference_as_percent_of_the_mean_size": 5.1, "mean_absolute_difference_in_changes_between_members_as_percent_of_their_mean_size": 17.7}}}, {"quantity": "heaped less flat, for the whole cluster (positive if flat is lower), in eV", "methods_and_checks": ["Slab DFT in our DFT code, on the lowest flat and heaped clusters that a search with learned potentials and DFT found. Each semilocal method relaxed those, and any hybrid's or VASP's values are single points. A positive binding is a gain. One that breaks or much stretches a bond of the slab counts as reacted, and is used only where no other was found, or where most clusters react. A cluster is heaped if an atom sits on top of others, or stands over 1.2 Å above one and clearly further from the slab, so an upright one counts. Any other is called flat, and can be tilted, puckered or even three-dimensional. Either may be a saddle. This method missed our own marks against measurements. In r²SCAN+rVV10, dimers' binding on metals had a median error of 47% (0.09 eV; always guessing the measured median gives 34%), too strong in 6 of 14, with the right sign in 10 of 11 changes over 0.1 eV. Lone atoms' binding, nearly all on metals, had a median error of 26% (0.53 eV; always guessing the measured median gives 15%), too strong in 21 of 26, with the right sign in 48 of 62 changes over 0.1 eV. Whether the flat cluster of six is the lower gave the observed wetting in 50 of 59 pairs, and wrongly said 'wets' in 9 and 'does not wet' in 0, while guessing that metals alone are wetted gets 50. No nitride, silica or passivated face was among these. The search can miss a form's lowest cluster, and the slab, its mesh or a sheet's cell can be too small. A search of twice the effort from another seed, on 25 random pairs whose surface mostly stays intact, ended over 0.1 eV lower for 8 of 129 structures and as much higher for 1 (by at most 1.2 eV, or 11% of that one's binding against free atoms). It found 6 forms that the first hadn't, and missed 3. With a denser mesh (and a metal one layer thicker) or a wider sheet, the binding per atom of 12 clusters of four against free atoms moved by at most 0.09 eV (2%). Heaped less flat moved by at most 0.11 eV (10% of its mean size), but for one case whose new search missed the lowest heap, by 2.0 eV."], "members": [{"member": "Cu", "note": "Its flat form's atoms differ in height by 1.0 Å, so that form isn't a level layer. A reacted structure lies 2.0 eV lower in r²SCAN+rVV10. Its own record lists doubts.", "r²SCAN+rVV10": 0.27, "PBEsol": 0.23, "rev-vdW-DF2": 0.12, "HSE06+D3(BJ)": 0.17}, {"member": "Ru", "note": "Its flat form's atoms differ in height by 0.9 Å, so that form isn't a level layer. Its heaped form reaches 1.2 Å deeper than the flat one, into the surface or a hollow of it, and so isn't a mound on top. A reacted structure lies 2.0 eV lower in r²SCAN+rVV10. Its own record lists doubts.", "r²SCAN+rVV10": -0.49, "PBEsol": -0.2, "rev-vdW-DF2": -0.03, "HSE06+D3(BJ)": -0.62}, {"member": "W", "note": "A reacted structure lies 3.2 eV lower in r²SCAN+rVV10. Its own record lists doubts.", "r²SCAN+rVV10": -1.18, "rev-vdW-DF2": -1.38, "HSE06+D3(BJ)": -1.19}], "agreement": {"margin": 0.05, "all methods": {"on_each_member's_sign": {"agree": 2, "disagree": 0, "too_close_to_tell": 1}, "on_each_pair's_order": {"agree": 3, "disagree": 0}}, "rev-vdW-DF2 against r²SCAN+rVV10": {"on_each_member's_sign": {"agree": 2, "disagree": 0, "too_close_to_tell": 1}, "on_each_pair's_order": {"agree": 3, "disagree": 0}, "mean_difference": 0.0367, "mean_absolute_difference_as_percent_of_the_mean_size": 41.8, "mean_absolute_difference_in_changes_between_members_as_percent_of_their_mean_size": 45.5}, "HSE06+D3(BJ) against r²SCAN+rVV10": {"on_each_member's_sign": {"agree": 3, "disagree": 0}, "on_each_pair's_order": {"agree": 3, "disagree": 0}, "mean_difference": -0.08, "mean_absolute_difference_as_percent_of_the_mean_size": 12.4, "mean_absolute_difference_in_changes_between_members_as_percent_of_their_mean_size": 8.3}, "PBEsol against r²SCAN+rVV10": {"on_each_member's_sign": {"agree": 2, "disagree": 0}, "on_each_pair's_order": {"agree": 1, "disagree": 0}, "mean_difference": 0.125, "mean_absolute_difference_as_percent_of_the_mean_size": 43.4, "mean_absolute_difference_in_changes_between_members_as_percent_of_their_mean_size": 43.4}}}]}